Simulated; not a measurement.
{"material": "P2₁ Te₂O₅(001) on Fm-3m CsH(100)", "family": "junctions of semiconductors and insulators", "design": {"substrate": "CsH", "film": "Te2O5", "fit": 1}, "method": "One abrupt interface between two stoichiometric slabs in vacuum, at 0 K, with the film strained to the substrate. Indices are on the axes of each space group's standard setting. Each crystal was relaxed beforehand in r²SCAN+rVV10 in VASP. The learned potential PET-MAD ranked its faces and endings, and with D3 chose the arrangement, and but for magnetic metals and some other magnets set the film's thinning and inner displacements and each slab's far face, which DFT holds as they are. r²SCAN+rVV10 in our DFT code (PAW, 480 eV, dipole correction) relaxed up to 6 Å on each side of the interface, and the same atoms of each slab alone, for up to three pairs of endings. The values are those of the pair with the highest work of separation less the cost of its two cuts, which is the potential's less what the bare slabs gain in DFT. Band edges are those of the unstrained bulk crystals in HSE06, plus any spin–orbit shift from r²SCAN in VASP, lined up by the atoms' potentials in each slab's middle, and followed to the interface along any field there.", "check_against_measurements": {"summary": "The valence offsets were compared with published measurements on 103 pairs, whatever face was measured, and the conduction offsets on 40, many of them derived from measured gaps. They were 0.91 and 0.93 eV off (root mean square). Half of the valence offsets were within 0.38 eV, but 19 missed by over 1 eV, and the worst by 3.9 eV. Sorted afterwards, those with a face that is said to be made neutral by a partly filled plane, or with a warning of a field, did no better than predicting no change, and those with a gap of over 6 eV were about 1.2 eV off. The work and the dipole are unchecked. About a fifth of the library was added after this comparison: most of its magnets, ordered alloys and semimetals, every crystal of over 24 atoms, and those with Pr, Nd or a noble gas.", "properties": {"valence offset": {"bar": "missed, with a mean error in a change of 0.92 eV, against a bar of 0.35 and 1.76 for predicting no change", "least_change_taken_as_resolved": "0.95 eV"}, "conduction offset": {"bar": "missed, with a mean error in a change of 0.70 eV, against a bar of 0.35 and 1.42 for predicting no change", "least_change_taken_as_resolved": "0.95 eV"}}}, "known_limit": "Our DFT code often warns that a k-mesh, which is shifted off Γ, lacks the crystal's symmetry. For 107 bulk crystals with that warning, the HSE06 gaps were within 0.1 eV of VASP's. Its effect on the slabs is untested.", "warnings": ["Nothing tests how far the two crystals would react in time, or whether this interface could be grown. Other faces, endings or oxygen contents can give very different values."], "caution": "Some of these results are doubtful; see the notes after them.", "substrate": {"formula": "CsH", "space_group": "Fm-3m", "lattice_lengths_A": [6.315, 6.315, 6.315], "face": "(100)", "cells_in_the_ending": 1, "outer_planes_before_relaxing": "CsH, CsH at 3.2 Å", "on_the_relaxed_bare_face": "each element's outermost atom lies at a depth of 0.0 Å for Cs and 0.1 Å for H", "hse06_gap_eV": 3.22, "r2scan_rvv10_gap_without_spin_orbit_coupling_eV": 2.56, "spin_orbit_coupling_included": true, "bare_ionisation_energy_eV": 3.59, "bare_electron_affinity_eV": 0.37}, "film": {"formula": "Te2O5", "space_group": "P2_1", "lattice_lengths_A": [5.371, 4.681, 7.903], "face": "(001)", "cells_in_the_ending": 1, "outer_planes_before_relaxing": "O, Te at 0.8 Å, O₂ at 2.1 Å, O₂ at 3.0 Å (the cut goes through a plane of O₂, and leaves it partly filled, with O)", "on_the_relaxed_bare_face": "each element's outermost atom lies at a depth of 0.0 Å for O and 0.8 Å for Te", "note": "The lattice lengths are the unstrained crystal's, and the bare levels the strained film's.", "hse06_gap_eV": 3.33, "r2scan_rvv10_gap_without_spin_orbit_coupling_eV": 2.56, "spin_orbit_coupling_included": true, "bare_ionisation_energy_eV": 8.2, "bare_electron_affinity_eV": 4.86}, "fit": "4 cells of Te₂O₅(001) on 5 of CsH(100), with [010] along [011], in 99.7 Å² and 228 atoms; the film is strained by +3.9% and −4.6% in the plane and −0.2% along its normal", "values": {"valence_offset_eV": -0.56, "conduction_offset_eV": -0.45, "work_of_separation_J_per_m2": 1.16, "shortest_distance_across_A": 1.71, "interface_dipole_eV": 4.04, "alignment": "staggered (type II), with the lower conduction edge in Te₂O₅ and the higher valence edge in CsH"}, "standard_errors": {}, "definitions": {"valence_offset_eV": "The film's valence edge less the substrate's.", "conduction_offset_eV": "The film's conduction edge less the substrate's.", "work_of_separation_J_per_m2": "The energy to part the interface into two relaxed slabs, with the film still strained.", "shortest_distance_across_A": "The shortest distance between an atom of the substrate and one of the film.", "interface_dipole_eV": "How far joining raises the film's levels against the substrate's, from where a common vacuum level puts them."}, "search": ["the learned potential PET-MAD, with D3's dispersion, relaxed 32 placings, and has a work of separation of 0.83 J/m² for this one", "CsH ends, before relaxing and in one cell of its face, in CsH, CsH at 3.2 Å", "Te₂O₅ ends, before relaxing and in one cell of its face, in O, Te at 0.8 Å, O₂ at 2.1 Å, O₂ at 3.0 Å (the cut goes through a plane of O₂, and leaves it partly filled, with O)", "Te₂O₅ is chiral, and the search may have laid it in either hand"], "other_endings": [], "bonding": "shortest distance across 1.71 Å (Te–H, the film's atom first); contacts within 1.17 times their covalent radii and 0.7 Å of both atoms' shortest: Te–H 4.0 per nm² at 1.71–1.91 Å, O–Cs 17.1 per nm² at 2.65–3.46 Å", "structure": {"cell_A": [[4.465, 0.0, 0.0], [0.0, 22.326, 0.0], [0.0, 0.0, 56.0]], "symbols": "Cs H Cs H Cs H Cs H Cs H Cs H Cs H Cs H Cs H Cs H Cs H Cs H Cs H Cs H Cs H Cs H Cs H Cs H Cs H Cs H Cs H Cs H Cs H Cs H Cs H Cs H Cs H Cs H Cs H Cs H O Te O O O O Te Te O O O O Te O O Te O O O O Te Te O O O O Te O O Te O O O O Te Te O O O O Te O O Te O O O O Te Te O O O O Te O O Te O O O O Te Te O O O O Te O O Te O O O O Te Te O O O O Te O O Te O O O O Te Te O O O O Te O O Te O O O O Te Te O O O O Te O O Te O O O O Te Te O O O O Te O O Te O O O O Te Te O O O O Te O O Te O O O O Te Te O O O O Te O O Te O O O O Te Te O O O O Te O", "substrate_atoms": 60, "positions_from_the_learned_potential_A": [[2.23, 2.23, 7.49], [4.46, 4.46, 7.55], [0.01, 0.01, 10.64], [2.22, 2.23, 10.63], [2.23, 2.23, 13.81], [0.0, 0.0, 13.81], [0.0, 0.0, 16.96], [2.23, 2.23, 16.96], [2.25, 2.21, 21.14], [0.01, 0.11, 20.15], [4.36, 21.74, 24.97], [1.93, 0.89, 25.39], [2.23, 6.7, 7.49], [4.46, 8.92, 7.55], [0.01, 4.47, 10.64], [2.22, 6.7, 10.63], [2.23, 6.7, 13.81], [-0.0, 4.47, 13.81], [-0.0, 4.47, 16.96], [2.23, 6.7, 16.96], [2.31, 6.46, 20.52], [0.04, 4.21, 20.13], [0.16, 5.27, 25.19], [2.26, 6.72, 23.52], [2.23, 11.16, 7.49], [4.46, 13.39, 7.55], [0.01, 8.94, 10.64], [2.22, 11.16, 10.63], [2.23, 11.16, 13.81], [-0.0, 8.93, 13.81], [-0.0, 8.93, 16.96], [2.23, 11.16, 16.96], [2.31, 11.08, 20.02], [0.04, 8.8, 19.96], [0.27, 9.23, 23.15], [2.55, 11.17, 22.83], [2.23, 15.63, 7.49], [4.46, 17.85, 7.55], [0.01, 13.4, 10.64], [2.22, 15.63, 10.63], [2.23, 15.63, 13.81], [-0.0, 13.4, 13.81], [-0.0, 13.4, 16.96], [2.23, 15.63, 16.96], [2.26, 15.66, 20.04], [4.46, 13.4, 19.85], [0.43, 13.35, 22.94], [2.58, 15.56, 22.88], [2.23, 20.09, 7.49], [4.46, 22.32, 7.55], [0.01, 17.87, 10.64], [2.22, 20.09, 10.63], [2.23, 20.09, 13.81], [-0.0, 17.86, 13.81], [-0.0, 17.86, 16.96], [2.23, 20.09, 16.96], [2.25, 20.25, 20.58], [4.46, 17.98, 20.01], [0.32, 17.52, 23.2], [2.15, 20.06, 23.74], [1.89, 1.65, 48.51], [0.37, 1.27, 47.63], [0.98, 22.16, 46.41], [0.58, 19.41, 46.27], [3.02, 1.27, 45.46], [3.02, 20.82, 45.43], [1.87, 22.19, 44.73], [4.09, 19.42, 44.6], [0.79, 20.8, 43.9], [0.8, 1.27, 43.89], [2.83, 22.27, 43.08], [3.26, 19.42, 42.9], [2.38, 1.25, 41.71], [4.03, 0.9, 40.9], [1.81, 21.75, 40.75], [0.16, 21.41, 39.94], [1.02, 19.97, 38.75], [0.58, 0.45, 38.61], [3.07, 21.4, 37.79], [3.05, 1.89, 37.77], [1.89, 20.0, 37.1], [4.12, 0.5, 36.95], [0.81, 1.88, 36.28], [0.83, 21.42, 36.26], [2.8, 20.07, 35.43], [3.26, 0.53, 35.29], [2.38, 21.43, 34.1], [4.03, 21.08, 33.29], [1.81, 19.6, 33.15], [0.16, 19.26, 32.33], [0.98, 1.05, 31.07], [0.6, 20.54, 30.92], [3.03, 19.2, 30.12], [3.0, 22.0, 30.05], [1.85, 1.08, 29.39], [4.11, 20.61, 29.28], [0.78, 21.98, 28.52], [0.78, 2.47, 28.54], [2.8, 1.09, 27.69], [3.22, 20.57, 27.55], [2.37, 2.37, 26.25], [3.92, 2.35, 25.24], [1.89, 18.4, 48.51], [0.37, 18.01, 47.63], [0.98, 16.58, 46.41], [0.58, 13.83, 46.27], [3.02, 18.02, 45.46], [3.02, 15.24, 45.43], [1.87, 16.6, 44.73], [4.09, 13.84, 44.6], [0.79, 15.22, 43.9], [0.8, 18.01, 43.89], [2.83, 16.69, 43.08], [3.26, 13.84, 42.9], [2.38, 18.0, 41.71], [4.03, 17.65, 40.9], [1.81, 16.17, 40.75], [0.16, 15.83, 39.94], [1.02, 14.39, 38.75], [0.58, 17.19, 38.61], [3.07, 15.82, 37.79], [3.05, 18.63, 37.77], [1.89, 14.42, 37.1], [4.12, 17.25, 36.95], [0.81, 18.62, 36.28], [0.83, 15.84, 36.26], [2.8, 14.49, 35.43], [3.26, 17.27, 35.29], [2.38, 15.85, 34.1], [4.03, 15.5, 33.29], [1.81, 14.02, 33.15], [0.16, 13.68, 32.33], [0.98, 17.78, 31.14], [0.62, 14.97, 30.95], [3.02, 13.65, 30.14], [3.02, 16.4, 30.17], [1.85, 17.78, 29.48], [4.09, 15.04, 29.32], [0.78, 16.4, 28.61], [0.8, 19.19, 28.57], [2.83, 17.74, 27.83], [3.21, 15.09, 27.63], [2.54, 19.07, 26.45], [4.11, 18.66, 25.63], [1.89, 12.82, 48.51], [0.37, 12.43, 47.63], [0.98, 11.0, 46.41], [0.58, 8.25, 46.27], [3.02, 12.43, 45.46], [3.02, 9.66, 45.43], [1.87, 11.02, 44.73], [4.09, 8.26, 44.6], [0.79, 9.64, 43.9], [0.8, 12.43, 43.89], [2.83, 11.11, 43.08], [3.26, 8.26, 42.9], [2.38, 12.41, 41.71], [4.03, 12.06, 40.9], [1.81, 10.58, 40.75], [0.16, 10.25, 39.94], [1.02, 8.81, 38.75], [0.58, 11.61, 38.61], [3.07, 10.24, 37.79], [3.05, 13.05, 37.77], [1.89, 8.84, 37.1], [4.12, 11.67, 36.95], [0.81, 13.04, 36.28], [0.83, 10.26, 36.26], [2.8, 8.91, 35.43], [3.26, 11.69, 35.29], [2.38, 10.26, 34.1], [4.03, 9.92, 33.29], [1.81, 8.44, 33.15], [0.16, 8.1, 32.33], [0.98, 12.24, 31.11], [0.62, 9.41, 30.97], [3.01, 8.08, 30.11], [3.02, 10.87, 30.17], [1.85, 12.23, 29.46], [4.1, 9.5, 29.34], [0.75, 10.88, 28.61], [0.78, 13.64, 28.57], [2.8, 12.27, 27.77], [3.14, 9.62, 27.7], [2.48, 13.7, 26.49], [3.96, 13.29, 25.51], [1.89, 7.24, 48.51], [0.37, 6.85, 47.63], [0.98, 5.41, 46.41], [0.58, 2.67, 46.27], [3.02, 6.85, 45.46], [3.02, 4.08, 45.43], [1.87, 5.44, 44.73], [4.09, 2.68, 44.6], [0.79, 4.06, 43.9], [0.8, 6.85, 43.89], [2.83, 5.53, 43.08], [3.26, 2.68, 42.9], [2.38, 6.83, 41.71], [4.03, 6.48, 40.9], [1.81, 5.0, 40.75], [0.16, 4.67, 39.94], [1.02, 3.23, 38.75], [0.58, 6.03, 38.61], [3.07, 4.66, 37.79], [3.05, 7.47, 37.77], [1.89, 3.26, 37.1], [4.12, 6.09, 36.95], [0.81, 7.46, 36.28], [0.83, 4.67, 36.26], [2.8, 3.32, 35.43], [3.26, 6.11, 35.29], [2.38, 4.68, 34.1], [4.03, 4.33, 33.29], [1.81, 2.85, 33.15], [0.16, 2.52, 32.33], [0.99, 6.68, 31.07], [0.57, 3.82, 30.92], [3.01, 2.47, 30.11], [3.02, 5.31, 30.08], [1.84, 6.66, 29.4], [4.07, 3.88, 29.24], [0.77, 5.29, 28.55], [0.77, 8.11, 28.54], [2.75, 6.74, 27.63], [3.2, 3.88, 27.59], [2.53, 8.28, 26.46], [4.13, 8.06, 25.63]], "relaxed_positions_A": [[2.23, 2.23, 7.49], [4.46, 4.46, 7.55], [0.01, 0.01, 10.64], [2.22, 2.23, 10.63], [2.23, 2.23, 13.81], [0.0, 0.0, 13.81], [0.0, 0.0, 16.96], [2.23, 2.23, 16.96], [2.27, 2.25, 20.52], [0.05, -0.14, 20.4], [4.32, 22.0, 23.78], [0.63, 0.97, 26.04], [2.23, 6.7, 7.49], [4.46, 8.92, 7.55], [0.01, 4.47, 10.64], [2.22, 6.7, 10.63], [2.23, 6.7, 13.81], [0.0, 4.47, 13.81], [0.0, 4.47, 16.96], [2.23, 6.7, 16.96], [2.26, 6.73, 20.28], [0.03, 4.44, 20.24], [-0.47, 4.91, 24.8], [1.73, 6.38, 25.24], [2.23, 11.16, 7.49], [4.46, 13.39, 7.55], [0.01, 8.94, 10.64], [2.22, 11.16, 10.63], [2.23, 11.16, 13.81], [0.0, 8.93, 13.81], [0.0, 8.93, 16.96], [2.23, 11.16, 16.96], [2.27, 11.04, 20.16], [0.04, 8.94, 20.01], [0.22, 10.8, 25.4], [2.21, 12.65, 24.39], [2.23, 15.63, 7.49], [4.46, 17.85, 7.55], [0.01, 13.4, 10.64], [2.22, 15.63, 10.63], [2.23, 15.63, 13.81], [0.0, 13.4, 13.81], [0.0, 13.4, 16.96], [2.23, 15.63, 16.96], [2.3, 15.62, 19.86], [4.5, 13.33, 19.95], [0.13, 14.25, 22.79], [2.39, 15.11, 24.32], [2.23, 20.09, 7.49], [4.46, 22.32, 7.55], [0.01, 17.87, 10.64], [2.22, 20.09, 10.63], [2.23, 20.09, 13.81], [0.0, 17.86, 13.81], [0.0, 17.86, 16.96], [2.23, 20.09, 16.96], [2.29, 19.92, 20.36], [4.53, 17.69, 20.06], [0.28, 16.89, 25.57], [2.06, 21.51, 25.48], [1.97, 1.54, 48.15], [0.46, 1.15, 47.27], [1.06, 22.04, 46.05], [0.66, 19.3, 45.91], [3.1, 1.16, 45.1], [3.1, 20.7, 45.07], [1.95, 22.07, 44.37], [4.17, 19.31, 44.24], [0.87, 20.69, 43.54], [0.88, 1.16, 43.53], [2.92, 22.15, 42.72], [3.35, 19.31, 42.54], [2.47, 1.14, 41.35], [4.11, 0.79, 40.54], [1.89, 21.63, 40.39], [0.24, 21.3, 39.58], [1.11, 19.86, 38.39], [0.66, 0.33, 38.25], [3.15, 21.29, 37.43], [3.13, 1.77, 37.41], [1.97, 19.88, 36.74], [4.21, 0.39, 36.59], [0.89, 1.76, 35.92], [0.91, 21.3, 35.9], [2.88, 19.95, 35.07], [3.35, 0.41, 34.93], [2.47, 21.31, 33.74], [4.11, 20.96, 32.93], [1.89, 19.48, 32.78], [0.24, 19.15, 31.97], [1.12, 0.96, 30.79], [0.67, 20.5, 30.65], [3.04, 19.25, 29.81], [3.19, 22.0, 29.78], [1.97, 0.98, 29.13], [4.19, 20.55, 29.01], [0.95, 21.86, 28.32], [0.8, 2.31, 28.31], [2.78, 1.09, 27.36], [3.44, 20.72, 27.25], [1.76, 2.25, 26.14], [2.71, 1.82, 24.57], [1.97, 18.28, 48.15], [0.46, 17.9, 47.27], [1.06, 16.46, 46.05], [0.66, 13.71, 45.91], [3.1, 17.9, 45.1], [3.1, 15.12, 45.07], [1.95, 16.49, 44.37], [4.17, 13.73, 44.24], [0.87, 15.11, 43.54], [0.88, 17.9, 43.53], [2.92, 16.57, 42.72], [3.35, 13.73, 42.54], [2.47, 17.88, 41.35], [4.11, 17.53, 40.54], [1.89, 16.05, 40.39], [0.24, 15.72, 39.58], [1.11, 14.27, 38.39], [0.66, 17.07, 38.25], [3.15, 15.71, 37.43], [3.13, 18.52, 37.41], [1.97, 14.3, 36.74], [4.21, 17.13, 36.59], [0.89, 18.51, 35.92], [0.91, 15.72, 35.9], [2.88, 14.37, 35.07], [3.35, 17.16, 34.93], [2.47, 15.73, 33.74], [4.11, 15.38, 32.93], [1.89, 13.9, 32.78], [0.24, 13.57, 31.97], [1.1, 17.78, 30.72], [0.65, 14.9, 30.63], [3.07, 13.58, 29.78], [3.13, 16.41, 29.82], [1.99, 17.75, 29.05], [4.16, 14.98, 28.98], [0.87, 16.36, 28.32], [0.79, 19.15, 28.29], [2.77, 17.96, 27.36], [3.25, 15.13, 27.37], [2.17, 19.85, 26.09], [3.33, 19.39, 24.72], [1.97, 12.7, 48.15], [0.46, 12.32, 47.27], [1.06, 10.88, 46.05], [0.66, 8.13, 45.91], [3.1, 12.32, 45.1], [3.1, 9.54, 45.07], [1.95, 10.91, 44.37], [4.17, 8.15, 44.24], [0.87, 9.52, 43.54], [0.88, 12.32, 43.53], [2.92, 10.99, 42.72], [3.35, 8.15, 42.54], [2.47, 12.3, 41.35], [4.11, 11.95, 40.54], [1.89, 10.47, 40.39], [0.24, 10.13, 39.58], [1.11, 8.69, 38.39], [0.66, 11.49, 38.25], [3.15, 10.13, 37.43], [3.13, 12.93, 37.41], [1.97, 8.72, 36.74], [4.21, 11.55, 36.59], [0.89, 12.93, 35.92], [0.91, 10.14, 35.9], [2.88, 8.79, 35.07], [3.35, 11.58, 34.93], [2.47, 10.15, 33.74], [4.11, 9.8, 32.93], [1.89, 8.32, 32.78], [0.24, 7.98, 31.97], [1.07, 12.17, 30.7], [0.64, 9.29, 30.6], [3.07, 7.96, 29.83], [3.06, 10.78, 29.76], [1.92, 12.17, 29.02], [4.12, 9.38, 28.97], [0.82, 10.74, 28.27], [0.8, 13.57, 28.24], [2.76, 12.19, 27.3], [3.25, 9.32, 27.33], [2.52, 13.8, 25.88], [4.29, 13.63, 25.35], [1.97, 7.12, 48.15], [0.46, 6.73, 47.27], [1.06, 5.3, 46.05], [0.66, 2.55, 45.91], [3.1, 6.74, 45.1], [3.1, 3.96, 45.07], [1.95, 5.33, 44.37], [4.17, 2.56, 44.24], [0.87, 3.94, 43.54], [0.88, 6.74, 43.53], [2.92, 5.41, 42.72], [3.35, 2.56, 42.54], [2.47, 6.72, 41.35], [4.11, 6.37, 40.54], [1.89, 4.89, 40.39], [0.24, 4.55, 39.58], [1.11, 3.11, 38.39], [0.66, 5.91, 38.25], [3.15, 4.54, 37.43], [3.13, 7.35, 37.41], [1.97, 3.14, 36.74], [4.21, 5.97, 36.59], [0.89, 7.35, 35.92], [0.91, 4.56, 35.9], [2.88, 3.21, 35.07], [3.35, 6.0, 34.93], [2.47, 4.57, 33.74], [4.11, 4.22, 32.93], [1.89, 2.74, 32.78], [0.24, 2.4, 31.97], [1.07, 6.54, 30.78], [0.64, 3.7, 30.58], [3.07, 2.41, 29.81], [3.1, 5.21, 29.79], [1.92, 6.57, 29.1], [4.12, 3.82, 28.94], [0.88, 5.15, 28.27], [0.81, 7.93, 28.27], [2.86, 6.61, 27.41], [3.34, 3.74, 27.28], [2.29, 7.86, 26.02], [3.81, 7.82, 24.97]], "largest_force_eV_per_A": 0.048}, "notes_on_the_results": {"warnings": ["Te₂O₅'s bare levels, and so the dipole, are those of its partly filled plane, and may be far from a real surface's. So may the line-up, where the crystals hardly bond.", "The joined cell has rearranged, moving an atom of H in CsH by 3.4 Å and an atom of O in Te₂O₅ by 1.6 Å, and another search could end elsewhere.", "The crystals have begun to react or mix, and the values include that. These atoms have lost at least half of their shortest bonds to their own crystal, and are bonded to the other: 3 H of CsH (from Cs to Te), 3 Cs of CsH (from H to O) and 1 O of Te₂O₅ (from Te to Cs)."]}, "run_times": ["structure search with the learned potential PET-MAD and D3 (228 atoms): 1,180 s on 16 vCPUs (AMD EPYC).", "r²SCAN+rVV10 potentials and edges of a bulk crystal in our DFT code, 2 runs (2 to 14 atoms): 3 to 13 s each on 16 vCPUs (AMD EPYC).", "HSE06 band edges of a bulk crystal in our DFT code, 2 runs (2 to 14 atoms): 4 to 17 s each on 16 vCPUs (AMD EPYC).", "r²SCAN+rVV10 relaxation of a slab in our DFT code, 5 runs (60 to 228 atoms): 45 to 4,056 s each on 16 vCPUs (Intel Xeon).", "r²SCAN+rVV10 single point of a slab in our DFT code (228 atoms): 522 s on 60 vCPUs (Intel Xeon).", "r²SCAN+rVV10 single point of a slab in our DFT code, 2 runs (60 to 168 atoms): 73 to 197 s each on 16 vCPUs (Intel Xeon)."]}